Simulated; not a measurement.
{"formula": "Sr3ZrF10", "space_group": "Cmcm", "property": "phonon spectrum", "method": {"name": "harmonic phonons by finite displacements in r²SCAN", "program": "Our DFT code for the forces and phonopy 4.13 for the interpolation, with our own scripts for the force constants and sums", "known_error": "In our tests of r²SCAN, 11 of 136 crystals with a measured structure had an imaginary mode, and in 7 crystals whose lowest mode was at 20i to 73i cm⁻¹, VASP's lay within 9 cm⁻¹ of it."}, "notes": ["The force constants are from frozen waves at 6 distinct wavevectors, on a superlattice that is at least 11 Å across.", "The LO–TO splitting is from Born charges and ε∞ found by perturbation theory in our DFT code with r²SCAN.", "The optical frequencies at Γ are without the shift of the longitudinal modes.", "The zone's boundary is listed only where a wave doubles the cell.", "The dispersion's lines are in the reciprocal axes of the conventional cell, and run from Γ up to the wave that doubles the primitive cell. A point with * is interpolated, which is least sure for the lowest branches, and can make a real mode imaginary. At ζ = 0 the longitudinal modes have their shift for that direction.", "A negative frequency is an imaginary one.", "Wavevectors q are in the reciprocal axes of the conventional cell. After ≡ comes the shortest equivalent one.", "The remaining notes are on the crystal's structure and ground state.", "The gap of a halide in r²SCAN is typically 25 to 35% too narrow, by our tests."], "caution": "Some of these results are doubtful; see the notes after them.", "structure": {"cell": {"a": 10.435, "b": 12.661, "c": 5.857}, "sites": [["Sr", "4c", 0, 0.1083, 0.25], ["Sr", "8g", 0.2162, 0.3911, 0.25], ["Zr", "4c", 0, 0.6822, 0.25], ["F", "8e", 0.1367, 0, 0], ["F", "8f", 0, 0.3989, 0.0486], ["F", "8g", 0.1693, 0.5924, 0.25], ["F", "16h", 0.1222, 0.2248, 0.5304]], "relaxed_in": "r²SCAN", "starting_structure": "a guess, made by putting other elements into another crystal's structure, and relaxing or resizing it with learned potentials"}, "values": {"has_imaginary_modes": true, "most_imaginary_frequency_cm-1": -62, "most_imaginary_at": "q = (1, 0, 0) ≡ (0, 1, 0)", "highest_frequency_cm-1": 597, "optical_frequencies_at_gamma_cm-1": [-56, -50, 2, 57, 65, 86, 93, 95, 101, 103, 105, 109, 112, 117, 118, 119, 124, 125, 131, 132, 134, 148, 150, 153, 163, 166, 172, 178, 182, 185, 186, 192, 196, 210, 227, 227, 232, 235, 235, 238, 248, 258, 263, 264, 272, 278, 281, 288, 295, 297, 299, 299, 304, 308, 309, 310, 314, 320, 320, 321, 334, 351, 365, 367, 371, 375, 375, 377, 380, 388, 398, 402, 418, 442, 445, 450, 454, 466, 479, 587, 588], "highest_longitudinal_frequency_at_gamma_cm-1": 597, "frequencies_at_zone_boundary_cm-1": {"q = (1, 0, 0) ≡ (0, 1, 0)": [-62, -58, -21, 61, 62, 66, 68, 78, 81, 81, 88, 90, 96, 107, 116, 117, 120, 121, 124, 127, 130, 136, 136, 141, 143, 156, 161, 162, 166, 171, 175, 177, 178, 182, 184, 193, 206, 221, 226, 232, 240, 244, 254, 255, 256, 257, 258, 272, 281, 290, 297, 298, 298, 300, 300, 309, 310, 316, 318, 319, 320, 321, 344, 344, 345, 352, 363, 374, 375, 376, 378, 385, 386, 390, 416, 423, 430, 444, 467, 477, 484, 496, 589, 593], "q = (1/2, 1/2, 0)": [-60, -44, -16, 50, 53, 57, 59, 78, 81, 89, 93, 96, 100, 102, 111, 112, 112, 116, 120, 122, 133, 141, 142, 143, 147, 151, 153, 158, 167, 176, 177, 180, 182, 188, 190, 197, 212, 214, 230, 230, 232, 237, 245, 260, 260, 262, 270, 273, 278, 284, 291, 292, 298, 300, 302, 304, 304, 316, 317, 319, 321, 330, 332, 341, 354, 358, 371, 373, 376, 379, 380, 381, 386, 400, 407, 417, 442, 453, 466, 466, 478, 495, 588, 591], "q = (1, 0, 1/2)": [31, 31, 58, 58, 76, 76, 84, 84, 87, 87, 96, 96, 116, 116, 118, 118, 124, 124, 128, 128, 129, 129, 139, 139, 159, 159, 159, 159, 167, 167, 171, 171, 180, 180, 217, 217, 221, 221, 230, 230, 242, 242, 252, 252, 272, 272, 275, 275, 277, 277, 290, 290, 295, 295, 300, 300, 304, 304, 318, 318, 325, 325, 338, 338, 341, 341, 360, 360, 363, 363, 390, 390, 390, 390, 411, 411, 419, 419, 452, 452, 542, 542, 580, 580], "q = (1/2, 1/2, 1/2)": [50, 50, 65, 65, 72, 72, 86, 86, 93, 93, 97, 97, 102, 102, 117, 117, 122, 122, 130, 130, 136, 136, 143, 143, 149, 149, 150, 150, 164, 164, 178, 178, 182, 182, 218, 218, 223, 223, 230, 230, 238, 238, 244, 244, 264, 264, 278, 278, 280, 280, 285, 285, 300, 300, 303, 303, 311, 311, 317, 317, 326, 326, 335, 335, 356, 356, 362, 362, 371, 371, 384, 384, 394, 394, 399, 399, 409, 409, 454, 454, 542, 542, 582, 582], "q = (0, 0, 1/2)": [56, 56, 57, 57, 71, 71, 83, 83, 86, 86, 91, 91, 102, 102, 118, 118, 120, 120, 126, 126, 140, 140, 145, 145, 151, 151, 152, 152, 159, 159, 174, 174, 188, 188, 215, 215, 227, 227, 235, 235, 236, 236, 250, 250, 263, 263, 275, 275, 279, 279, 281, 281, 292, 292, 302, 302, 311, 311, 327, 327, 336, 336, 342, 342, 348, 348, 359, 359, 367, 367, 391, 391, 393, 393, 402, 402, 417, 417, 440, 440, 541, 541, 586, 586]}, "dispersion_cm-1": {"(ζ, 0, 0)": {"ζ = 0": [-56, -50, 0, 0, 0, 2, 57, 65, 86, 94, 95, 101, 103, 105, 109, 112, 117, 118, 120, 124, 125, 131, 132, 134, 149, 153, 161, 163, 166, 172, 178, 185, 186, 192, 194, 196, 210, 227, 227, 235, 235, 238, 243, 258, 263, 264, 266, 272, 278, 281, 288, 295, 297, 299, 299, 304, 308, 309, 314, 320, 320, 321, 334, 349, 351, 365, 371, 371, 375, 377, 380, 388, 398, 402, 404, 418, 445, 450, 454, 466, 479, 506, 587, 588], "ζ = 1/2*": [-59, -46, -37, 44, 51, 68, 71, 73, 75, 81, 82, 96, 109, 109, 110, 112, 116, 116, 117, 133, 133, 139, 139, 143, 143, 151, 153, 159, 165, 172, 181, 181, 182, 190, 191, 195, 211, 214, 226, 229, 230, 247, 249, 257, 259, 263, 265, 270, 278, 283, 290, 297, 297, 298, 304, 304, 307, 315, 315, 317, 318, 333, 338, 341, 353, 355, 371, 372, 376, 379, 380, 383, 391, 392, 410, 419, 440, 452, 466, 466, 478, 501, 588, 589], "ζ = 1": [-62, -58, -21, 61, 62, 66, 68, 78, 81, 81, 88, 90, 96, 107, 116, 117, 120, 121, 124, 127, 130, 136, 136, 141, 143, 156, 161, 162, 166, 171, 175, 177, 178, 182, 184, 193, 206, 221, 226, 232, 240, 244, 254, 255, 256, 257, 258, 272, 281, 290, 297, 298, 298, 300, 300, 309, 310, 316, 318, 319, 320, 321, 344, 344, 345, 352, 363, 374, 375, 376, 378, 385, 386, 390, 416, 423, 430, 444, 467, 477, 484, 496, 589, 593]}, "(0, ζ, 0)": {"ζ = 0": [-56, -50, 0, 0, 0, 2, 57, 65, 86, 93, 95, 101, 103, 105, 109, 112, 117, 118, 119, 124, 131, 132, 134, 148, 149, 150, 153, 163, 170, 176, 178, 182, 185, 186, 192, 196, 210, 227, 227, 232, 235, 238, 248, 258, 263, 264, 272, 272, 278, 281, 292, 295, 297, 299, 299, 308, 309, 310, 310, 320, 320, 321, 334, 351, 365, 365, 367, 371, 375, 377, 380, 382, 388, 398, 402, 431, 442, 450, 454, 466, 479, 482, 587, 597], "ζ = 1/2*": [-58, -49, -2, 34, 36, 64, 66, 76, 82, 86, 91, 92, 93, 99, 109, 112, 118, 121, 124, 127, 129, 136, 138, 145, 147, 155, 155, 163, 167, 172, 178, 178, 182, 182, 189, 197, 207, 228, 228, 229, 236, 238, 249, 257, 262, 262, 265, 271, 284, 285, 293, 295, 298, 298, 299, 308, 309, 310, 320, 320, 320, 321, 335, 345, 360, 361, 364, 371, 374, 378, 379, 384, 389, 390, 407, 430, 431, 448, 466, 478, 479, 483, 587, 596], "ζ = 1": [-62, -58, -21, 61, 62, 66, 68, 78, 81, 81, 88, 90, 96, 107, 116, 117, 120, 121, 124, 127, 130, 136, 136, 141, 143, 156, 161, 162, 166, 171, 175, 177, 178, 182, 184, 193, 206, 221, 226, 232, 240, 244, 254, 255, 256, 257, 258, 272, 281, 290, 297, 298, 298, 300, 300, 309, 310, 316, 318, 319, 320, 321, 344, 344, 345, 352, 363, 374, 375, 376, 378, 385, 386, 390, 416, 423, 430, 444, 467, 477, 484, 496, 589, 593]}, "(0, 0, ζ)": {"ζ = 0": [-56, -44, 0, 0, 0, 2, 57, 65, 93, 95, 101, 103, 105, 109, 112, 116, 117, 118, 119, 124, 125, 131, 134, 136, 149, 150, 153, 163, 166, 172, 178, 182, 185, 186, 192, 210, 218, 227, 232, 235, 235, 238, 241, 248, 263, 264, 270, 272, 278, 281, 288, 295, 297, 299, 304, 308, 309, 310, 314, 320, 320, 321, 334, 338, 351, 367, 367, 371, 375, 375, 377, 380, 388, 398, 402, 418, 442, 445, 450, 454, 479, 550, 587, 588], "ζ = 1/4*": [-28, 8, 33, 38, 46, 66, 67, 82, 88, 97, 98, 100, 104, 105, 111, 116, 123, 123, 124, 126, 126, 136, 140, 142, 143, 145, 153, 158, 162, 167, 172, 179, 183, 192, 197, 217, 230, 231, 231, 234, 235, 236, 246, 247, 258, 268, 272, 275, 278, 281, 286, 292, 293, 295, 301, 303, 305, 319, 320, 321, 329, 332, 335, 341, 348, 352, 363, 366, 369, 377, 384, 386, 393, 395, 400, 402, 425, 440, 441, 445, 518, 546, 583, 590], "ζ = 1/2": [56, 56, 57, 57, 71, 71, 83, 83, 86, 86, 91, 91, 102, 102, 118, 118, 120, 120, 126, 126, 140, 140, 145, 145, 151, 151, 152, 152, 159, 159, 174, 174, 188, 188, 215, 215, 227, 227, 235, 235, 236, 236, 250, 250, 263, 263, 275, 275, 279, 279, 281, 281, 292, 292, 302, 302, 311, 311, 327, 327, 336, 336, 342, 342, 348, 348, 359, 359, 367, 367, 391, 391, 393, 393, 402, 402, 417, 417, 440, 440, 541, 541, 586, 586]}}, "density_of_states": {"bin_width_cm-1": 40, "percent_of_modes": [1, 6, 12, 13, 8, 8, 9, 12, 9, 9, 4, 3, 1, 1, 2], "percent_imaginary": 1.6}, "mean_frequency_cm-1": null, "zero_point_energy_meV_per_atom": null, "vibrational_entropy_J_per_K_mol_atoms": null, "isochoric_heat_capacity_J_per_K_mol_atoms": null}, "ground_state": {"method": "r²SCAN", "program": "our DFT code", "energy_above_hull_meV_per_atom": 2, "magnetic_order": "none"}, "notes_on_the_results": {"notes": ["There are imaginary modes at 3 of the 6 wavevectors that were calculated. The lowest calculated mode is 62i cm⁻¹ at the zone-boundary point q = (1, 0, 0) ≡ (0, 1, 0). It has 94% of its kinetic energy on F. F moves furthest. So the crystal would distort at 0 K, unless zero-point motion prevents it. Heat can make such a structure stable, which harmonic phonons can't show.", "The sums over the modes don't count as values, since they need every mode to be real. With every imaginary mode, which is 1.6% of all, taken as a real one of the same size, the sums over the zone give a mean frequency of 247 cm⁻¹, a zero-point energy of 46.0 meV per atom, and at 298 K an entropy of 26.8 and a heat capacity of 21.7 J/(K·mol of atoms). The lowest gap in the spectrum runs from 550 to 578 cm⁻¹."]}, "run_times": {"this_property": ["Our DFT code, r²SCAN single point (28 atoms, 32 k-points): 23 s on 4 vCPUs (AMD EPYC).", "Our DFT code, r²SCAN single point, 108 runs: from 7 s (28 atoms, 32 k-points) to 28 s (56 atoms, 16 k-points) on 16 vCPUs (AMD EPYC), summing to 32 min.", "Our DFT code, r²SCAN DFPT permittivity and Born charges with their ground state (28 atoms, 32 k-points, further k-points of its own for the field's response): 18 s on 16 vCPUs (AMD EPYC).", "phonopy, phonon spectrum and thermal properties from given force constants (28 atoms): 7 s on 4 vCPUs (AMD EPYC).", "phonopy, phonon density of states from given force constants (28 atoms): 3 s on 4 vCPUs (AMD EPYC).", "phonopy, phonon dispersion from given force constants (28 atoms): 2 s on 4 vCPUs (AMD EPYC).", "Together these used 8.6 vCPU-hours."]}}